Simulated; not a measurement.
{"material": "Cmcm YGe(001) on I4mm BaSrTi₂O₆(100) [perovskite (110)]", "family": "metals on semiconductors and insulators", "design": {"substrate": "BaSrTi2O6", "film": "YGe", "fit": 1}, "method": "One abrupt interface between two stoichiometric slabs in vacuum, at 0 K, with the film strained to the substrate. Indices are on the axes of each space group's standard setting. Each crystal was relaxed beforehand in r²SCAN+rVV10 in VASP. The learned potential PET-MAD ranked its faces and endings, and with D3 chose the arrangement, and but for magnetic metals and some other magnets set the film's thinning and inner displacements and each slab's far face, which DFT holds as they are. r²SCAN+rVV10 in our DFT code (PAW, 480 eV, dipole correction) relaxed up to 6 Å on each side of the interface, and the same atoms of each slab alone, for up to three pairs of endings. The values are those of the pair with the highest work of separation less the cost of its two cuts, which is the potential's less what the bare slabs gain in DFT. Band edges are those of the unstrained bulk crystals in HSE06, plus any spin–orbit shift from r²SCAN in VASP, lined up by the atoms' potentials in each slab's middle, and followed to the interface along any field there.", "check_against_measurements": {"summary": "The barriers were compared with published measurements on 249 pairs, whatever face was measured and with a pair's two barriers related by its measured gap, and were 0.45 eV off for electrons and 0.53 for holes (root mean square), with the largest misses on wide gaps. Their differences between two substrates under one metal beat predicting none, though for electrons only narrowly without the gaps of over 5 eV, but those between two metals on one substrate didn't: they were 0.44 eV off against 0.38, though 70% of those measured at 0.2 eV or more had the right sign. The works were compared with those of 62 pairs, mostly from liquid drops on ceramics or glass and then raised by 28% (the median by which the solid metals' calculated surface energies exceed their liquids' measured surface tensions), and were 0.76 J/m² too high on average, most of all on nitrides, SiC and diamond, and their differences were worse than predicting none (1.04 against 0.54 J/m²). The dipole is unchecked. Where two metals' barriers were calculated to differ by 0.65 eV or more, the measured difference was typically a third of that, so a ranking of metals is the calculation's, and may not hold in real contacts. The 25 electron barriers that were calculated at 0.6 eV or less, with 1.5 eV or more for holes, were 0.5 eV too low on average. About a fifth of the library was added after this comparison: most of its magnets, ordered alloys and semimetals, every crystal of over 24 atoms, and those with Pr, Nd or a noble gas. Eleven electron barriers with those metals, seven of them Cr's, were then 0.77 eV off, or 0.43 without Cr on BN, which was 2.2 eV too low. Three more were stopped unfinished.", "properties": {"electron barrier": {"bar": "missed, with an error in a change of substrate of 0.63 eV, against a bar of 0.40 and 1.31 for predicting no change", "least_change_taken_as_resolved": "0.65 eV"}, "hole barrier": {"bar": "missed, with an error in a change of substrate of 0.80 eV, against a bar of 0.40 and 1.71 for predicting no change", "least_change_taken_as_resolved": "0.8 eV"}}, "failed": {"a barrier's change between two metals on one substrate": "an error of 0.44 eV, against a bar of 0.40 and 0.38 for predicting no change", "work of separation": "an error in a change of 1.04 J/m², against a bar of 0.45 and 0.54 for predicting no change"}}, "known_limit": "Against measurements of liquid metals on crystals with a gap, this method's works of separation did worse than predicting no change. They are those of ideal, clean faces, and can be many times the measured ones, above all on diamond, SiC and nitrides. Our DFT code often warns that a k-mesh, which is shifted off Γ, lacks the crystal's symmetry. For 107 bulk crystals with that warning, the HSE06 gaps were within 0.1 eV of VASP's. Its effect on the slabs is untested.", "warnings": ["BaSrTi₂O₆ is a small ordered cell, which stands for a crystal whose mixed atoms are usually disordered. Its gap and band edges may differ from a random one's by a few tenths of an eV.", "Nothing tests how far the two crystals would react in time, or whether this interface could be grown. Other faces, endings or oxygen contents can give very different values."], "caution": "Some of these results are doubtful; see the notes after them.", "substrate": {"formula": "BaSrTi2O6", "space_group": "I4mm", "lattice_lengths_A": [5.577, 5.577, 7.928], "face": "(100)", "cells_in_the_ending": 1, "outer_planes_before_relaxing": "O₂, BaSrTi₂O₂ at 1.4 Å, O₄ at 2.8 Å (the cut goes through a plane of O₄, and leaves it partly filled, with O₂)", "on_the_relaxed_bare_face": "each element's outermost atom lies at a depth of 0.0 Å for O, 0.9 Å for Ba, 1.1 Å for Sr and 1.2 Å for Ti", "hse06_gap_eV": 3.31, "r2scan_rvv10_gap_without_spin_orbit_coupling_eV": 2.23, "spin_orbit_coupling_included": true, "bare_ionisation_energy_eV": 7.02, "bare_electron_affinity_eV": 3.72}, "film": {"formula": "YGe", "space_group": "Cmcm", "lattice_lengths_A": [4.276, 10.685, 3.942], "face": "(001)", "cells_in_the_ending": 1, "outer_planes_before_relaxing": "YGe, YGe at 2.0 Å", "on_the_relaxed_bare_face": "each element's outermost atom lies at a depth of 0.0 Å for Ge and 0.1 Å for Y", "note": "The lattice lengths are the unstrained crystal's, and the bare levels the strained film's.", "bare_work_function_eV": 3.16}, "fit": "4 cells of YGe(001) on 2 of BaSrTi₂O₆(100), with [1-10] along [010], in 88.4 Å² and 188 atoms; the film is strained by +0.7% and −4.0% in the plane and +1.4% along its normal", "values": {"electron_barrier_eV": 0.06, "hole_barrier_eV": 3.24, "work_of_separation_J_per_m2": 1.61, "shortest_distance_across_A": 2.13, "interface_dipole_eV": -0.61}, "standard_errors": {"electron_barrier_eV": 0.2, "hole_barrier_eV": 0.2, "interface_dipole_eV": 0.2}, "definitions": {"electron_barrier_eV": "The substrate's conduction edge less the Fermi level.", "hole_barrier_eV": "The Fermi level less the substrate's valence edge.", "work_of_separation_J_per_m2": "The energy to part the interface into two relaxed slabs, with the film still strained.", "shortest_distance_across_A": "The shortest distance between an atom of the substrate and one of the film.", "interface_dipole_eV": "How far joining raises the film's levels against the substrate's, from where a common vacuum level puts them.", "standard_errors": "Rough allowances for tied endings, a field in a slab, charge in r²SCAN's bands or a semimetal's gap on the k-mesh. They aren't statistical, and leave out the method's own error."}, "search": ["the learned potential PET-MAD, with D3's dispersion, relaxed 32 placings, and has a work of separation of 1.79 J/m² for this one", "BaSrTi₂O₆ ends, before relaxing and in one cell of its face, in O₂, BaSrTi₂O₂ at 1.4 Å, O₄ at 2.8 Å (the cut goes through a plane of O₄, and leaves it partly filled, with O₂)", "YGe ends, before relaxing and in one cell of its face, in YGe, YGe at 2.0 Å", "BaSrTi₂O₆'s indices are on its ordered cell's axes, and its (100) is the (110) face of its parent perovskite"], "other_endings": [], "bonding": "shortest distance across 2.13 Å (Y–O, the film's atom first); contacts within 1.17 times their covalent radii and 0.7 Å of both atoms' shortest: Y–O 9.0 per nm² at 2.13–2.46 Å, Ge–Ti 2.3 per nm² at 3.09–3.26 Å, Ge–Ba 2.3 per nm² at 3.42–3.77 Å, Ge–Sr 1.1 per nm² at 3.46 Å", "structure": {"cell_A": [[5.577, 0.0, 0.0], [0.0, 15.856, 0.0], [0.0, 0.0, 44.8]], "symbols": "O O Ba Sr Ti Ti O O O O O O Ba Sr Ti Ti O O O O O O Ba Sr Ti Ti O O O O O O Ba Sr Ti Ti O O O O O O Ba Sr Ti Ti O O O O O O Ba Sr Ti Ti O O O O O O Ba Sr Ti Ti O O O O O O Ba Sr Ti Ti O O O O O O Ba Sr Ti Ti O O O O O O Ba Sr Ti Ti O O O O O O Ba Sr Ti Ti O O O O O O Ba Sr Ti Ti O O O O O O Ba Sr Ti Ti O O O O O O Ba Sr Ti Ti O O O O Y Ge Y Ge Y Ge Y Ge Y Ge Y Ge Y Ge Y Ge Y Ge Y Ge Y Ge Y Ge Y Ge Y Ge Y Ge Y Ge Y Ge Y Ge Y Ge Y Ge Y Ge Y Ge Y Ge Y Ge", "substrate_atoms": 140, "positions_from_the_learned_potential_A": [[1.21, 2.05, 7.0], [4.34, 5.78, 7.0], [5.57, 7.88, 7.92], [5.55, 3.92, 8.17], [3.04, 5.9, 8.17], [2.51, 1.96, 8.16], [2.77, 7.87, 8.04], [2.8, 3.89, 8.16], [4.06, 5.95, 9.65], [1.21, 5.86, 9.35], [1.5, 1.87, 9.65], [4.34, 1.91, 9.37], [2.77, 3.93, 10.92], [2.8, 7.92, 10.92], [5.52, 1.98, 10.88], [0.05, 5.98, 10.88], [5.57, 3.87, 10.88], [0.02, 7.84, 10.89], [1.4, 1.91, 12.29], [4.18, 1.91, 12.29], [4.19, 5.87, 12.29], [1.39, 5.87, 12.29], [0.0, 7.89, 13.68], [0.0, 3.95, 13.68], [2.79, 5.95, 13.68], [2.79, 1.98, 13.68], [2.79, 7.84, 13.68], [2.79, 3.88, 13.68], [4.19, 5.87, 15.08], [1.39, 5.87, 15.08], [1.4, 1.91, 15.08], [4.18, 1.91, 15.08], [2.79, 3.93, 16.47], [2.79, 7.92, 16.47], [0.0, 1.98, 16.47], [0.0, 5.95, 16.47], [0.0, 3.88, 16.47], [0.0, 7.84, 16.47], [1.4, 1.91, 17.86], [4.18, 1.91, 17.86], [4.19, 5.87, 17.87], [1.39, 5.87, 17.87], [0.0, 7.89, 19.26], [0.0, 3.95, 19.26], [2.79, 5.95, 19.26], [2.79, 1.98, 19.26], [2.79, 7.84, 19.26], [2.79, 3.88, 19.26], [4.22, 5.88, 20.71], [1.44, 5.87, 20.73], [1.4, 1.9, 20.75], [4.17, 1.91, 20.74], [2.81, 3.9, 22.05], [2.83, 7.92, 21.95], [5.54, 1.91, 22.05], [0.04, 5.86, 22.02], [0.0, 3.89, 22.09], [0.07, 7.86, 22.1], [1.41, 1.98, 23.61], [4.23, 1.93, 23.65], [4.27, 5.91, 23.51], [1.37, 5.73, 23.63], [0.11, 7.86, 24.74], [0.08, 3.84, 24.79], [2.91, 5.99, 24.73], [2.72, 1.94, 24.87], [2.7, 7.92, 24.53], [3.09, 4.02, 25.09], [3.48, 6.34, 26.46], [1.82, 2.3, 26.46], [1.21, 9.98, 7.0], [4.34, 13.71, 7.0], [5.57, 15.81, 7.92], [5.55, 11.84, 8.17], [3.04, 13.82, 8.17], [2.51, 9.89, 8.16], [2.77, 15.79, 8.04], [2.8, 11.82, 8.16], [4.06, 13.88, 9.65], [1.21, 13.79, 9.35], [1.5, 9.79, 9.65], [4.34, 9.83, 9.37], [2.77, 11.86, 10.92], [2.8, 15.84, 10.92], [5.52, 9.91, 10.88], [0.05, 13.91, 10.88], [5.57, 11.8, 10.88], [0.02, 15.77, 10.89], [1.4, 9.84, 12.29], [4.18, 9.84, 12.29], [4.19, 13.8, 12.29], [1.39, 13.8, 12.29], [0.0, 15.82, 13.68], [0.0, 11.88, 13.68], [2.79, 13.88, 13.68], [2.79, 9.91, 13.68], [2.79, 15.77, 13.68], [2.79, 11.81, 13.68], [4.19, 13.8, 15.08], [1.39, 13.8, 15.08], [1.4, 9.84, 15.08], [4.18, 9.84, 15.08], [2.79, 11.86, 16.47], [2.79, 15.85, 16.47], [0.0, 9.91, 16.47], [0.0, 13.88, 16.47], [0.0, 11.81, 16.47], [0.0, 15.77, 16.47], [1.4, 9.84, 17.86], [4.18, 9.84, 17.86], [4.19, 13.8, 17.87], [1.39, 13.8, 17.87], [0.0, 15.82, 19.26], [0.0, 11.88, 19.26], [2.79, 13.88, 19.26], [2.79, 9.91, 19.26], [2.79, 15.77, 19.26], [2.79, 11.81, 19.26], [4.12, 13.86, 20.74], [1.34, 13.84, 20.68], [1.42, 9.85, 20.71], [4.2, 9.83, 20.65], [2.75, 11.87, 22.02], [2.75, 15.76, 22.03], [0.03, 9.85, 22.01], [5.54, 13.85, 22.05], [5.54, 11.87, 22.05], [5.54, 15.82, 22.15], [1.23, 9.95, 23.56], [4.08, 9.87, 23.34], [4.15, 13.83, 23.65], [1.41, 13.88, 23.43], [5.4, 15.69, 24.92], [5.41, 11.76, 24.59], [2.53, 13.64, 24.92], [2.91, 9.82, 24.75], [2.64, 0.0, 25.25], [2.75, 11.81, 24.86], [0.93, 13.55, 25.99], [4.23, 9.68, 26.02], [3.26, 11.2, 37.77], [0.59, 9.97, 37.8], [0.58, 12.25, 35.77], [3.46, 13.37, 35.79], [3.27, 11.19, 33.74], [0.4, 10.08, 33.72], [0.56, 12.28, 31.75], [3.46, 13.39, 31.77], [3.25, 11.19, 29.74], [0.32, 10.06, 29.72], [0.78, 12.4, 27.78], [3.59, 13.45, 27.79], [1.87, 7.24, 37.77], [4.78, 6.0, 37.8], [4.76, 8.29, 35.77], [2.07, 9.4, 35.79], [1.88, 7.22, 33.74], [4.58, 6.11, 33.72], [4.66, 8.3, 31.75], [1.97, 9.42, 31.76], [1.74, 7.25, 29.68], [4.5, 6.02, 29.73], [4.37, 8.18, 27.63], [1.71, 9.54, 27.72], [0.48, 3.27, 37.77], [3.38, 2.04, 37.8], [3.37, 4.32, 35.77], [0.67, 5.44, 35.79], [0.48, 3.26, 33.74], [3.19, 2.15, 33.72], [3.29, 4.33, 31.77], [0.57, 5.47, 31.74], [0.46, 3.3, 29.69], [3.22, 2.12, 29.73], [3.17, 4.21, 27.36], [0.49, 5.5, 27.76], [4.66, 15.17, 37.77], [1.99, 13.93, 37.8], [1.97, 0.36, 35.77], [4.86, 1.47, 35.79], [4.67, 15.15, 33.74], [1.79, 14.04, 33.72], [1.95, 0.39, 31.77], [4.82, 1.52, 31.76], [4.76, 15.22, 29.76], [1.94, 14.09, 29.73], [2.18, 0.35, 27.49], [4.79, 1.58, 27.76]], "relaxed_positions_A": [[1.21, 2.05, 7.0], [4.34, 5.78, 7.0], [5.57, 7.88, 7.92], [5.55, 3.92, 8.17], [3.04, 5.9, 8.17], [2.51, 1.96, 8.16], [2.77, 7.87, 8.04], [2.8, 3.89, 8.16], [4.06, 5.95, 9.65], [1.21, 5.86, 9.35], [1.5, 1.87, 9.65], [4.34, 1.91, 9.37], [2.77, 3.93, 10.92], [2.8, 7.92, 10.92], [5.52, 1.98, 10.88], [0.05, 5.98, 10.88], [5.57, 3.87, 10.88], [0.02, 7.84, 10.89], [1.4, 1.91, 12.29], [4.18, 1.91, 12.29], [4.19, 5.87, 12.29], [1.39, 5.87, 12.29], [0.0, 7.89, 13.68], [0.0, 3.95, 13.68], [2.79, 5.95, 13.68], [2.79, 1.98, 13.68], [2.79, 7.84, 13.68], [2.79, 3.88, 13.68], [4.19, 5.87, 15.08], [1.39, 5.87, 15.08], [1.4, 1.91, 15.08], [4.18, 1.91, 15.08], [2.79, 3.93, 16.47], [2.79, 7.92, 16.47], [0.0, 1.98, 16.47], [0.0, 5.95, 16.47], [0.0, 3.88, 16.47], [0.0, 7.84, 16.47], [1.4, 1.91, 17.86], [4.18, 1.91, 17.86], [4.19, 5.87, 17.87], [1.39, 5.87, 17.87], [0.0, 7.89, 19.26], [0.0, 3.95, 19.26], [2.79, 5.95, 19.26], [2.79, 1.98, 19.26], [2.79, 7.84, 19.26], [2.79, 3.88, 19.26], [4.22, 5.88, 20.71], [1.45, 5.87, 20.73], [1.4, 1.9, 20.74], [4.17, 1.91, 20.74], [2.81, 3.89, 22.06], [2.84, 7.93, 21.93], [5.55, 1.91, 22.03], [0.04, 5.86, 22.01], [-0.0, 3.89, 22.09], [0.08, 7.86, 22.09], [1.4, 1.98, 23.61], [4.21, 1.93, 23.66], [4.26, 5.91, 23.51], [1.37, 5.72, 23.65], [0.11, 7.86, 24.74], [0.07, 3.83, 24.78], [2.91, 6.0, 24.71], [2.72, 1.93, 24.87], [2.7, 7.91, 24.52], [3.07, 4.02, 25.09], [3.47, 6.33, 26.47], [1.83, 2.31, 26.47], [1.21, 9.98, 7.0], [4.34, 13.71, 7.0], [5.57, 15.81, 7.92], [5.55, 11.84, 8.17], [3.04, 13.82, 8.17], [2.51, 9.89, 8.16], [2.77, 15.79, 8.04], [2.8, 11.82, 8.16], [4.06, 13.88, 9.65], [1.21, 13.79, 9.35], [1.5, 9.79, 9.65], [4.34, 9.83, 9.37], [2.77, 11.86, 10.92], [2.8, 15.84, 10.92], [5.52, 9.91, 10.88], [0.05, 13.91, 10.88], [5.57, 11.8, 10.88], [0.02, 15.77, 10.89], [1.4, 9.84, 12.29], [4.18, 9.84, 12.29], [4.19, 13.8, 12.29], [1.39, 13.8, 12.29], [0.0, 15.82, 13.68], [0.0, 11.88, 13.68], [2.79, 13.88, 13.68], [2.79, 9.91, 13.68], [2.79, 15.77, 13.68], [2.79, 11.81, 13.68], [4.19, 13.8, 15.08], [1.39, 13.8, 15.08], [1.4, 9.84, 15.08], [4.18, 9.84, 15.08], [2.79, 11.86, 16.47], [2.79, 15.85, 16.47], [0.0, 9.91, 16.47], [0.0, 13.88, 16.47], [0.0, 11.81, 16.47], [0.0, 15.77, 16.47], [1.4, 9.84, 17.86], [4.18, 9.84, 17.86], [4.19, 13.8, 17.87], [1.39, 13.8, 17.87], [0.0, 15.82, 19.26], [0.0, 11.88, 19.26], [2.79, 13.88, 19.26], [2.79, 9.91, 19.26], [2.79, 15.77, 19.26], [2.79, 11.81, 19.26], [4.12, 13.87, 20.75], [1.34, 13.85, 20.67], [1.43, 9.85, 20.71], [4.21, 9.84, 20.65], [2.75, 11.87, 22.02], [2.74, 15.76, 22.01], [0.03, 9.85, 22.0], [5.54, 13.84, 22.04], [5.54, 11.87, 22.05], [5.54, 15.82, 22.15], [1.23, 9.94, 23.58], [4.08, 9.86, 23.33], [4.14, 13.83, 23.68], [1.42, 13.9, 23.43], [5.4, 15.7, 24.93], [5.41, 11.76, 24.59], [2.54, 13.65, 24.91], [2.9, 9.82, 24.73], [2.64, 0.02, 25.26], [2.76, 11.81, 24.84], [0.93, 13.53, 25.97], [4.22, 9.67, 26.01], [3.2, 11.23, 37.81], [0.54, 10.0, 37.84], [0.52, 12.28, 35.82], [3.4, 13.4, 35.83], [3.21, 11.22, 33.79], [0.34, 10.11, 33.77], [0.56, 12.28, 31.78], [3.49, 13.39, 31.79], [3.25, 11.2, 29.77], [0.32, 10.03, 29.76], [0.77, 12.42, 27.79], [3.58, 13.45, 27.82], [1.81, 7.27, 37.81], [4.72, 6.04, 37.84], [4.7, 8.32, 35.82], [2.01, 9.44, 35.83], [1.82, 7.26, 33.79], [4.52, 6.14, 33.77], [4.66, 8.3, 31.78], [2.0, 9.42, 31.78], [1.73, 7.26, 29.72], [4.52, 6.0, 29.75], [4.3, 8.19, 27.62], [1.65, 9.55, 27.73], [0.42, 3.31, 37.81], [3.32, 2.07, 37.84], [3.31, 4.36, 35.82], [0.61, 5.47, 35.83], [0.42, 3.29, 33.79], [3.13, 2.18, 33.77], [3.29, 4.34, 31.82], [0.6, 5.48, 31.79], [0.47, 3.31, 29.74], [3.25, 2.13, 29.76], [3.13, 4.21, 27.35], [0.48, 5.5, 27.78], [4.6, 15.2, 37.81], [1.93, 13.97, 37.84], [1.91, 0.39, 35.82], [4.8, 1.51, 35.83], [4.61, 15.18, 33.79], [1.73, 14.07, 33.77], [1.97, 0.4, 31.81], [4.86, 1.52, 31.79], [4.78, 15.23, 29.78], [1.96, 14.1, 29.76], [2.18, 0.36, 27.51], [4.8, 1.6, 27.79]], "largest_force_eV_per_A": 0.034}, "notes_on_the_results": {"warnings": ["BaSrTi₂O₆'s bare levels, and so the dipole, are those of its partly filled plane, and may be far from a real surface's. So may the line-up, where the crystals hardly bond.", "The Fermi level has reached r²SCAN's own conduction band, whose carriers hold it back, so the barriers are less sure. The edges are read just behind the relaxed atoms.", "The joined cell has rearranged, moving an atom of O in BaSrTi₂O₆ by 2.4 Å, and another search could end elsewhere."]}, "run_times": ["structure search with the learned potential PET-MAD and D3 (188 atoms): 570 s on 16 vCPUs (Intel Xeon).", "r²SCAN+rVV10 potentials and edges of a bulk crystal in our DFT code (10 atoms): 10 s on 16 vCPUs (AMD EPYC).", "HSE06 band edges of a bulk crystal in our DFT code (10 atoms): 11 s on 16 vCPUs (AMD EPYC).", "r²SCAN+rVV10 relaxation of a slab in our DFT code, 3 runs (48 to 188 atoms): 140 to 570 s each on 16 vCPUs (AMD EPYC).", "r²SCAN+rVV10 single point of a slab in our DFT code, 3 runs (48 to 188 atoms): 34 to 358 s each on 16 vCPUs (AMD EPYC)."]}